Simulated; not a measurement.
{"series": "Pairs of C on a site of Si with a defect on a site of Si in β-Si3N4, at the charge 0", "what_changes": "the partner", "about": "These values are gathered from the members' own records, and the series may have further members that aren't given here. A pair of members is compared in the methods that have both. The methods disagree on it if two put it in opposite orders, each by more than any stated margin, and it's otherwise too close to tell if one is within that margin. Signs are counted likewise. A percentage is null where the mean size is within the margin. Agreement between methods doesn't show that they're right.", "quantities": [{"quantity": "the relaxation volume, in Å³", "methods_and_checks": ["Plane-wave PAW DFT, from supercells' stresses, with each method on its own lattice. Against measurements, and as a share of their mean size, HSE06 missed the volumes of 12 dopants in Si, Ge, GaAs and diamond by 20% on average, the pressure shifts of 16 levels in Si, Ge, GaAs and InP by 19%, and the traceless dipoles of 6 defects in Si and diamond by 26%, with every clear sign right. Most of those levels' shifts are largely the band's own. No other host was checked, and so no oxide or nitride."], "members": [{"member": "Al on a site of Si", "HSE06": -0.2, "DD-r²SCAN": -0.2, "r²SCAN": -0.2}, {"member": "B on a site of Si", "HSE06": -11.6, "DD-r²SCAN": -11.2, "r²SCAN": -11.4}, {"member": "C on a site of Si", "note": "In the search this pair lay above its separated parts at every Fermi level, so it isn't bound, and would last only while they can't move.", "HSE06": -9.9, "DD-r²SCAN": -9.7, "r²SCAN": -9.9}, {"member": "Ge on a site of Si", "HSE06": -7.3, "DD-r²SCAN": -7.1, "r²SCAN": -6.9}, {"member": "Hf on a site of Si", "HSE06": 4.9, "DD-r²SCAN": 5.0, "r²SCAN": 5.0}, {"member": "Mg on a site of Si", "HSE06": 2.1, "DD-r²SCAN": 1.9, "r²SCAN": 2.2}, {"member": "P on a site of Si", "HSE06": -7.5, "DD-r²SCAN": -7.3, "r²SCAN": -7.2}, {"member": "Ti on a site of Si", "HSE06": -4.8, "DD-r²SCAN": -4.4, "r²SCAN": -4.2}, {"member": "a vacancy of Si", "HSE06": -1.5, "DD-r²SCAN": -1.6, "r²SCAN": -1.9}], "agreement": {"margin": 0.7, "all methods": {"on_each_member's_sign": {"agree": 8, "disagree": 0, "too_close_to_tell": 1}, "on_each_pair's_order": {"agree": 35, "disagree": 0, "too_close_to_tell": 1}}, "DD-r²SCAN against HSE06": {"on_each_member's_sign": {"agree": 8, "disagree": 0, "too_close_to_tell": 1}, "on_each_pair's_order": {"agree": 35, "disagree": 0, "too_close_to_tell": 1}, "mean_difference": 0.133, "mean_absolute_difference_as_percent_of_the_mean_size": 3.6, "mean_absolute_difference_in_changes_between_members_as_percent_of_their_mean_size": 3.6}, "r²SCAN against HSE06": {"on_each_member's_sign": {"agree": 8, "disagree": 0, "too_close_to_tell": 1}, "on_each_pair's_order": {"agree": 35, "disagree": 0, "too_close_to_tell": 1}, "mean_difference": 0.144, "mean_absolute_difference_as_percent_of_the_mean_size": 4.2, "mean_absolute_difference_in_changes_between_members_as_percent_of_their_mean_size": 4.8}}}]}